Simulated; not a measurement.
{"formula": "Ca2PtGa", "space_group": "R3m", "property": "plasma frequency and Fermi velocity", "method": {"name": "r²SCAN+rVV10", "program": "The DFT code and BoltzTraP2 26.3.1", "known_error": "In our tests on 28 metals, its plasma frequencies missed the measured ones by 13% in the median and were mostly too high, most of all in the magnets Fe and FeSn, at 1.7 and 2.6 times the measured."}, "notes": ["BoltzTraP2 interpolated the bands from 213 irreducible k-points. The sums over the Fermi surface are at 300 K, without spin–orbit coupling. The plasma frequency is Drude's, unscreened. All electrons are taken to have one mean free path λ, which isn't calculated. Correlations that make electrons heavier are left out."], "values": {"plasma_frequency_eV": 4.37, "rms_fermi_velocity_1e5_m_per_s": 5.98, "resistivity_times_mean_free_path_1e-16_ohm_m2": 16.5, "lowest_plasma_frequency_eV": 4.14, "highest_plasma_frequency_eV": 4.47, "resistivity_times_mean_free_path_along_best_axis_1e-16_ohm_m2": 15.9, "resistivity_times_mean_free_path_along_worst_axis_1e-16_ohm_m2": 17.8}, "structure": {"cell": {"a": 4.325, "c": 21.119}, "sites": [["Ca", "3a", 0, 0, 0], ["Ca", "3a", 0, 0, 0.1719], ["Pt", "3a", 0, 0, 0.4188], ["Ga", "3a", 0, 0, 0.7529]], "relaxed_in": "r²SCAN+rVV10", "starting_structure": "a guess, made by putting other elements into a known structure and scaling its cell"}, "ground_state": {"method": "r²SCAN+rVV10", "program": "dft", "energy_above_hull_meV_per_atom": 100, "magnetic_order": "none"}, "notes_on_the_results": {"notes": ["The plasma frequency is 4.47 eV in the ab plane and 4.14 along c, with a root mean square of 4.37. On their own k-mesh, these sums have 0.58 states per eV and atom at the Fermi level.", "The resistivity times λ is 15.9 × 10⁻¹⁶ Ω m² in the ab plane and 17.8 along c, with a harmonic mean of 16.5."]}, "run_times": {"this_property": ["r²SCAN+rVV10 single point with band energies, 2 runs (4 atoms, 500 k-points): 11 s (bands at 213 k-points) and 14 s (bands at 98 k-points) on 4 vCPUs (AMD EPYC).", "r²SCAN+rVV10 single point with band energies (4 atoms, 500 k-points, bands at 320 k-points): 5 s on 16 vCPUs (AMD EPYC).", "BoltzTraP2, band interpolation and Boltzmann transport, 2 runs (4 atoms, 3 bands): 8 s (213 irreducible k-points) and 9 s (98 irreducible k-points) on 4 vCPUs (Intel Xeon).", "Together these used 4.1 vCPU-minutes."]}}